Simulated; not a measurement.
{"material": "I-42m Zr₃GeO₈(001) on P-3m1 Ge₂As₂Te₅(0001)", "family": "junctions of semiconductors and insulators", "design": {"substrate": "Ge2As2Te5", "film": "Zr3GeO8", "fit": 1}, "method": "One abrupt interface between two stoichiometric slabs in vacuum, at 0 K, with the film strained to the substrate. Indices are on the axes of each space group's standard setting. Each crystal was relaxed beforehand in r²SCAN+rVV10 in VASP. The learned potential PET-MAD ranked its faces and endings, and with D3 chose the arrangement, and but for magnetic metals and some other magnets set the film's thinning and inner displacements and each slab's far face, which DFT holds as they are. r²SCAN+rVV10 in our DFT code (PAW, 480 eV, dipole correction) relaxed up to 6 Å on each side of the interface, and the same atoms of each slab alone, for up to three pairs of endings. The values are those of the pair with the highest work of separation less the cost of its two cuts, which is the potential's less what the bare slabs gain in DFT. Band edges are those of the unstrained bulk crystals in HSE06, plus any spin–orbit shift from r²SCAN in VASP, lined up by the atoms' potentials in each slab's middle, and followed to the interface along any field there.", "check_against_measurements": {"summary": "The valence offsets were compared with published measurements on 103 pairs, whatever face was measured, and the conduction offsets on 40, many of them derived from measured gaps. They were 0.91 and 0.93 eV off (root mean square). Half of the valence offsets were within 0.38 eV, but 19 missed by over 1 eV, and the worst by 3.9 eV. Sorted afterwards, those with a face that is said to be made neutral by a partly filled plane, or with a warning of a field, did no better than predicting no change, and those with a gap of over 6 eV were about 1.2 eV off. The work and the dipole are unchecked. About a fifth of the library was added after this comparison: most of its magnets, ordered alloys and semimetals, every crystal of over 24 atoms, and those with Pr, Nd or a noble gas.", "properties": {"valence offset": {"bar": "missed, with a mean error in a change of 0.92 eV, against a bar of 0.35 and 1.76 for predicting no change", "least_change_taken_as_resolved": "0.95 eV"}, "conduction offset": {"bar": "missed, with a mean error in a change of 0.70 eV, against a bar of 0.35 and 1.42 for predicting no change", "least_change_taken_as_resolved": "0.95 eV"}}}, "known_limit": "Our DFT code often warns that a k-mesh, which is shifted off Γ, lacks the crystal's symmetry. For 107 bulk crystals with that warning, the HSE06 gaps were within 0.1 eV of VASP's. Its effect on the slabs is untested.", "warnings": ["Spin–orbit coupling may close or invert Ge₂As₂Te₅'s gap, which these edges don't allow for, so they may be out by a few tenths of an eV.", "Nothing tests how far the two crystals would react in time, or whether this interface could be grown. Other faces, endings or oxygen contents can give very different values."], "caution": "Some of these results are doubtful; see the notes after them.", "substrate": {"formula": "Ge2As2Te5", "space_group": "P-3m1", "lattice_lengths_A": [4.111, 4.111, 16.885], "face": "(0001)", "cells_in_the_ending": 1, "outer_planes_before_relaxing": "Te, As at 1.5 Å", "on_the_relaxed_bare_face": "each element's outermost atom lies at a depth of 0.0 Å for Te, 1.5 Å for As and 5.1 Å for Ge", "hse06_gap_eV": 0.45, "r2scan_rvv10_gap_without_spin_orbit_coupling_eV": 0.33, "spin_orbit_coupling_included": true, "bare_ionisation_energy_eV": 4.74, "bare_electron_affinity_eV": 4.29}, "film": {"formula": "Zr3GeO8", "space_group": "I-42m", "lattice_lengths_A": [5.009, 5.009, 10.454], "face": "(001)", "cells_in_the_ending": 1, "outer_planes_before_relaxing": "O₂, ZrGe at 0.9 Å, O₂ at 1.9 Å, O₂ at 2.6 Å", "on_the_relaxed_bare_face": "each element's outermost atom lies at a depth of 0.0 Å for O, 0.8 Å for Ge and 1.0 Å for Zr", "note": "The lattice lengths are the unstrained crystal's, and the bare levels the strained film's.", "hse06_gap_eV": 5.72, "r2scan_rvv10_gap_without_spin_orbit_coupling_eV": 4.58, "spin_orbit_coupling_included": true, "bare_ionisation_energy_eV": 8.77, "bare_electron_affinity_eV": 3.05}, "fit": "3 cells of Zr₃GeO₈(001) on 5 of Ge₂As₂Te₅(0001), with [1-10] along [1-100], in 73.2 Å² and 234 atoms; the film is strained by +0.5% and −3.3% in the plane and +1.2% along its normal", "values": {"valence_offset_eV": -3.87, "conduction_offset_eV": 1.39, "work_of_separation_J_per_m2": 0.33, "shortest_distance_across_A": 3.27, "interface_dipole_eV": 0.16, "alignment": "straddling (type I), with the lower conduction edge in Ge₂As₂Te₅ and the higher valence edge in Ge₂As₂Te₅"}, "standard_errors": {"valence_offset_eV": 0.07, "conduction_offset_eV": 0.07, "interface_dipole_eV": 0.07}, "definitions": {"valence_offset_eV": "The film's valence edge less the substrate's.", "conduction_offset_eV": "The film's conduction edge less the substrate's.", "work_of_separation_J_per_m2": "The energy to part the interface into two relaxed slabs, with the film still strained.", "shortest_distance_across_A": "The shortest distance between an atom of the substrate and one of the film.", "interface_dipole_eV": "How far joining raises the film's levels against the substrate's, from where a common vacuum level puts them.", "standard_errors": "Rough allowances for tied endings, a field in a slab, charge in r²SCAN's bands or a semimetal's gap on the k-mesh. They aren't statistical, and leave out the method's own error."}, "search": ["the learned potential PET-MAD, with D3's dispersion, relaxed 32 placings of 2 pairs of endings, and has a work of separation of 0.35 J/m² for this one", "Ge₂As₂Te₅ ends, before relaxing and in one cell of its face, in Te, As at 1.5 Å", "Zr₃GeO₈ ends, before relaxing and in one cell of its face, in O₂, ZrGe at 0.9 Å, O₂ at 1.9 Å, O₂ at 2.6 Å"], "other_endings": ["in the same DFT with Zr₃GeO₈ ending in O₂, Zr₂ at 1.0 Å, O₂ at 1.9 Å, O₂ at 2.6 Å, which ranks 0.28 J/m² behind: valence offset −3.36 eV, conduction offset +1.91 eV, dipole +0.36 eV and work of separation 0.34 J/m², with a bare ionisation energy of 8.46 eV for Zr₃GeO₈ and O–Te nearest across (its joined cell's furthest atom, of O, moved 0.87 Å; less sure, for a field in a slab)"], "bonding": "shortest distance across 3.27 Å (O–Te, the film's atom first); contacts within 1.17 times their covalent radii and 0.7 Å of both atoms' shortest: none", "structure": {"cell_A": [[0.0, 7.12, 0.0], [-10.278, -3.56, 0.0], [0.0, 0.0, 67.2]], "symbols": "Te As Te Ge Te Ge Te As Te Te As Te Ge Te Ge Te As Te Te As Te Ge Te Ge Te As Te Te As Te Ge Te Ge Te As Te Te As Te Ge Te Ge Te As Te Te As Te Ge Te Ge Te As Te Te As Te Ge Te Ge Te As Te Te As Te Ge Te Ge Te As Te Te As Te Ge Te Ge Te As Te Te As Te Ge Te Ge Te As Te O O Zr Zr O O O O Zr Ge O O O O Zr Zr O O O O Zr Ge O O O O Zr Zr O O O O Zr Ge O O O O Zr Zr O O O O Zr Ge O O O O Zr Zr O O O O Zr Ge O O O O Zr Zr O O O O Zr Ge O O O O Zr Zr O O O O Zr Ge O O O O Zr Zr O O O O Zr Ge O O O O Zr Zr O O O O Zr Ge O O O O Zr Zr O O O O Zr Ge O O O O Zr Zr O O O O Zr Ge O O O O Zr Zr O O O O Zr Ge O O", "substrate_atoms": 90, "positions_from_the_learned_potential_A": [[-6.17, 1.19, 6.73], [-8.22, 0.0, 8.29], [-8.22, 2.37, 10.12], [-6.17, 1.19, 11.81], [-8.22, 0.0, 13.59], [-8.22, 2.37, 15.36], [-6.17, 1.19, 17.06], [-8.22, 0.0, 18.93], [-8.22, 2.37, 20.46], [-6.17, 1.19, 23.6], [-8.22, 0.0, 25.13], [-8.22, 2.37, 27.0], [-6.17, 1.19, 28.7], [-8.22, 0.0, 30.47], [-8.22, 2.37, 32.25], [-6.17, 1.22, 33.92], [-8.24, 0.01, 35.82], [-8.25, 2.37, 37.31], [-2.05, 1.19, 6.73], [-4.11, 0.0, 8.29], [-4.11, 2.37, 10.12], [-2.06, 1.19, 11.81], [-4.11, 0.0, 13.59], [-4.11, 2.37, 15.36], [-2.06, 1.19, 17.06], [-4.11, 0.0, 18.93], [-4.11, 2.37, 20.46], [-2.06, 1.19, 23.6], [-4.11, 0.0, 25.13], [-4.11, 2.37, 27.0], [-2.06, 1.19, 28.7], [-4.11, 0.0, 30.47], [-4.11, 2.37, 32.25], [-2.06, 1.18, 33.91], [-4.1, 0.01, 35.82], [-4.1, 2.37, 37.31], [-4.11, 4.75, 6.73], [-6.17, 3.56, 8.29], [-6.16, -1.19, 10.12], [-4.11, 4.75, 11.81], [-6.17, 3.56, 13.59], [-6.17, -1.19, 15.36], [-4.11, 4.75, 17.06], [-6.17, 3.56, 18.93], [-6.17, -1.19, 20.46], [-4.11, 4.75, 23.6], [-6.17, 3.56, 25.13], [-6.17, -1.19, 27.0], [-4.11, 4.75, 28.7], [-6.17, 3.56, 30.47], [-6.17, -1.19, 32.25], [-4.11, 4.72, 33.94], [-6.17, 3.56, 35.75], [-6.18, -1.15, 37.34], [-8.22, -2.37, 6.73], [-10.28, -3.56, 8.29], [-10.27, -1.19, 10.12], [-8.22, -2.37, 11.81], [0.0, 0.0, 13.59], [-0.0, 2.37, 15.36], [-8.22, -2.37, 17.06], [0.0, 0.0, 18.93], [-0.0, 2.37, 20.46], [-8.22, -2.37, 23.6], [0.0, 0.0, 25.13], [-0.0, 2.37, 27.0], [-8.22, -2.37, 28.7], [0.0, 0.0, 30.47], [-0.0, 2.37, 32.25], [-8.23, -2.4, 33.94], [-10.24, -3.53, 35.77], [-10.24, -1.2, 37.34], [-10.28, 1.19, 6.73], [-2.05, 3.56, 8.29], [-2.05, 5.94, 10.12], [-10.28, 1.19, 11.81], [-2.06, 3.56, 13.59], [-2.06, 5.93, 15.36], [-10.28, 1.19, 17.06], [-2.06, 3.56, 18.93], [-2.06, 5.93, 20.46], [-10.28, 1.19, 23.6], [-2.06, 3.56, 25.13], [-2.06, 5.93, 27.0], [-10.28, 1.19, 28.7], [-2.06, 3.56, 30.47], [-2.06, 5.93, 32.25], [-0.01, 4.74, 33.91], [-2.1, 3.59, 35.77], [-2.12, 5.92, 37.34], [-2.77, 5.78, 60.47], [-2.76, 2.47, 60.47], [-1.05, 5.9, 59.46], [-4.48, -1.22, 59.46], [-4.15, 0.56, 58.58], [-1.38, 0.56, 58.58], [-2.77, 5.66, 57.75], [-2.76, 2.58, 57.75], [-2.76, 0.56, 56.85], [-2.76, 4.12, 56.87], [-0.8, 0.56, 55.9], [-4.72, 0.57, 55.91], [-2.76, 1.96, 55.17], [-2.77, -0.83, 55.17], [-4.47, -1.22, 54.17], [-1.05, 5.9, 54.18], [-0.7, 0.56, 53.24], [-4.83, 0.57, 53.24], [-2.76, 2.09, 52.5], [-2.77, 6.15, 52.5], [-2.76, 4.12, 51.54], [-2.76, 0.56, 51.6], [-4.22, 0.55, 50.6], [-1.31, 0.57, 50.61], [-2.76, 5.52, 49.88], [-2.77, 2.73, 49.88], [-1.05, 5.9, 48.88], [-4.47, -1.22, 48.89], [-4.12, 0.56, 47.95], [-1.41, 0.57, 47.95], [-2.76, 5.65, 47.21], [-2.77, 2.59, 47.21], [-2.76, 0.56, 46.25], [-2.76, 4.12, 46.31], [-0.79, 0.57, 45.31], [-4.73, 0.55, 45.31], [-2.77, 1.95, 44.55], [-2.76, -0.83, 44.56], [-4.48, -1.21, 43.61], [-1.05, 5.91, 43.59], [-0.72, 0.58, 42.69], [-4.86, 0.57, 42.69], [-2.81, 2.12, 41.74], [-2.78, 6.15, 41.76], [-2.79, 4.14, 41.04], [-2.79, 0.57, 40.84], [-4.39, 0.55, 40.04], [-1.2, 0.58, 40.04], [-9.62, -1.34, 60.47], [-9.62, 2.47, 60.47], [-7.9, -1.22, 59.46], [-1.05, 2.34, 59.46], [-0.72, 4.12, 58.58], [-8.23, 0.56, 58.58], [-9.62, -1.46, 57.75], [-9.61, 2.58, 57.75], [-9.61, 0.56, 56.85], [-9.61, -3.0, 56.87], [-7.66, 0.56, 55.9], [-1.29, 4.13, 55.91], [-9.61, 1.96, 55.17], [-9.62, -0.83, 55.17], [-1.05, 2.34, 54.17], [-7.9, -1.22, 54.18], [-7.55, 0.56, 53.24], [-1.41, 4.13, 53.24], [-9.61, 2.09, 52.5], [-9.62, -0.97, 52.5], [-9.61, -3.0, 51.54], [-9.61, 0.56, 51.6], [-0.79, 4.11, 50.6], [-8.16, 0.57, 50.61], [-9.61, -1.6, 49.88], [-9.62, 2.73, 49.88], [-7.9, -1.22, 48.88], [-1.05, 2.34, 48.89], [-0.7, 4.12, 47.95], [-8.26, 0.57, 47.95], [-9.61, -1.47, 47.21], [-9.62, 2.59, 47.21], [-9.61, 0.56, 46.25], [-9.61, -3.0, 46.31], [-7.64, 0.57, 45.31], [-1.31, 4.11, 45.31], [-9.62, 1.95, 44.55], [-9.61, -0.82, 44.56], [-1.05, 2.36, 43.61], [-7.9, -1.22, 43.6], [-7.58, 0.57, 42.69], [-1.43, 4.13, 42.69], [-9.65, 2.12, 41.74], [-9.65, -0.97, 41.76], [-9.64, -2.98, 41.04], [-9.64, 0.57, 40.84], [-0.96, 4.14, 40.05], [-8.05, 0.55, 40.04], [-6.19, 2.22, 60.47], [-6.19, -1.09, 60.47], [-4.48, 2.34, 59.46], [-7.9, 2.34, 59.46], [-7.57, 4.12, 58.58], [-4.81, 4.12, 58.58], [-6.19, 2.1, 57.75], [-6.19, -0.98, 57.75], [-6.19, 4.12, 56.85], [-6.19, 0.56, 56.87], [-4.23, 4.12, 55.9], [-8.14, 4.13, 55.91], [-6.18, -1.6, 55.17], [-6.19, 2.73, 55.17], [-7.9, 2.34, 54.17], [-4.47, 2.34, 54.18], [-4.12, 4.12, 53.24], [-8.26, 4.13, 53.24], [-6.18, -1.47, 52.5], [-6.2, 2.59, 52.5], [-6.19, 0.56, 51.54], [-6.19, 4.12, 51.6], [-7.64, 4.11, 50.6], [-4.73, 4.13, 50.61], [-6.18, 1.96, 49.88], [-6.19, -0.83, 49.88], [-4.47, 2.34, 48.88], [-7.9, 2.34, 48.89], [-7.55, 4.12, 47.95], [-4.83, 4.13, 47.95], [-6.18, 2.09, 47.21], [-6.2, -0.97, 47.21], [-6.19, 4.12, 46.25], [-6.19, 0.56, 46.31], [-4.22, 4.13, 45.31], [-8.16, 4.11, 45.31], [-6.19, -1.61, 44.56], [-6.19, 2.74, 44.55], [-7.9, 2.35, 43.61], [-4.47, 2.35, 43.59], [-4.15, 4.14, 42.69], [-8.29, 4.13, 42.69], [-6.23, -1.45, 41.77], [-6.22, 2.58, 41.74], [-6.22, 0.55, 41.04], [-6.22, 4.13, 40.84], [-7.81, 4.14, 40.05], [-4.63, 4.15, 40.05]], "relaxed_positions_A": [[-6.17, 1.19, 6.73], [-8.22, 0.0, 8.29], [-8.22, 2.37, 10.12], [-6.17, 1.19, 11.81], [-8.22, 0.0, 13.59], [-8.22, 2.37, 15.36], [-6.17, 1.19, 17.06], [-8.22, 0.0, 18.93], [-8.22, 2.37, 20.46], [-6.17, 1.19, 23.6], [-8.22, 0.0, 25.13], [-8.22, 2.37, 27.0], [-6.17, 1.19, 28.7], [-8.22, 0.0, 30.47], [-8.22, 2.37, 32.25], [-6.17, 1.22, 33.95], [-8.23, 0.02, 35.9], [-8.26, 2.37, 37.34], [-2.05, 1.19, 6.73], [-4.11, 0.0, 8.29], [-4.11, 2.37, 10.12], [-2.06, 1.19, 11.81], [-4.11, 0.0, 13.59], [-4.11, 2.37, 15.36], [-2.06, 1.19, 17.06], [-4.11, 0.0, 18.93], [-4.11, 2.37, 20.46], [-2.06, 1.19, 23.6], [-4.11, 0.0, 25.13], [-4.11, 2.37, 27.0], [-2.06, 1.19, 28.7], [-4.11, 0.0, 30.47], [-4.11, 2.37, 32.25], [-2.06, 1.18, 33.93], [-4.1, 0.01, 35.9], [-4.06, 2.37, 37.34], [-4.11, 4.75, 6.73], [-6.17, 3.56, 8.29], [-6.16, -1.19, 10.12], [-4.11, 4.75, 11.81], [-6.17, 3.56, 13.59], [-6.17, -1.19, 15.36], [-4.11, 4.75, 17.06], [-6.17, 3.56, 18.93], [-6.17, -1.19, 20.46], [-4.11, 4.75, 23.6], [-6.17, 3.56, 25.13], [-6.17, -1.19, 27.0], [-4.11, 4.75, 28.7], [-6.17, 3.56, 30.47], [-6.17, -1.19, 32.25], [-4.11, 4.72, 33.99], [-6.17, 3.55, 35.75], [-6.17, -1.12, 37.39], [-8.22, -2.37, 6.73], [-10.28, -3.56, 8.29], [-10.27, -1.19, 10.12], [-8.22, -2.37, 11.81], [0.0, 0.0, 13.59], [0.0, 2.37, 15.36], [-8.22, -2.37, 17.06], [0.0, 0.0, 18.93], [0.0, 2.37, 20.46], [-8.22, -2.37, 23.6], [0.0, 0.0, 25.13], [0.0, 2.37, 27.0], [-8.22, -2.37, 28.7], [0.0, 0.0, 30.47], [0.0, 2.37, 32.25], [-8.22, -2.4, 33.99], [-10.21, -3.51, 35.79], [-10.21, -1.22, 37.37], [-10.28, 1.19, 6.73], [-2.05, 3.56, 8.29], [-2.05, 5.94, 10.12], [-10.28, 1.19, 11.81], [-2.06, 3.56, 13.59], [-2.06, 5.93, 15.36], [-10.28, 1.19, 17.06], [-2.06, 3.56, 18.93], [-2.06, 5.93, 20.46], [-10.28, 1.19, 23.6], [-2.06, 3.56, 25.13], [-2.06, 5.93, 27.0], [-10.28, 1.19, 28.7], [-2.06, 3.56, 30.47], [-2.06, 5.93, 32.25], [-0.0, 4.74, 33.92], [-2.13, 3.61, 35.79], [-2.13, 5.89, 37.38], [-2.78, 5.78, 60.46], [-2.78, 2.48, 60.45], [-1.07, 5.91, 59.45], [-4.49, -1.21, 59.44], [-4.16, 0.57, 58.56], [-1.39, 0.57, 58.56], [-2.78, 5.67, 57.73], [-2.77, 2.59, 57.73], [-2.77, 0.57, 56.83], [-2.77, 4.13, 56.85], [-0.82, 0.56, 55.89], [-4.73, 0.58, 55.89], [-2.77, 1.97, 55.15], [-2.78, -0.82, 55.15], [-4.49, -1.21, 54.15], [-1.06, 5.91, 54.16], [-0.71, 0.56, 53.22], [-4.85, 0.58, 53.22], [-2.77, 2.1, 52.48], [-2.79, 6.16, 52.48], [-2.77, 4.13, 51.52], [-2.77, 0.57, 51.58], [-4.23, 0.56, 50.59], [-1.32, 0.58, 50.59], [-2.77, 5.53, 49.86], [-2.78, 2.74, 49.86], [-1.06, 5.91, 48.86], [-4.49, -1.21, 48.87], [-4.14, 0.56, 47.93], [-1.42, 0.58, 47.93], [-2.77, 5.66, 47.19], [-2.79, 2.6, 47.19], [-2.77, 0.57, 46.23], [-2.77, 4.13, 46.29], [-0.81, 0.57, 45.31], [-4.74, 0.56, 45.31], [-2.78, 1.96, 44.53], [-2.77, -0.82, 44.54], [-4.49, -1.2, 43.58], [-1.06, 5.93, 43.57], [-0.7, 0.59, 42.69], [-4.86, 0.58, 42.69], [-2.79, 2.12, 41.75], [-2.77, 6.17, 41.77], [-2.78, 4.15, 41.0], [-2.78, 0.58, 40.82], [-4.37, 0.56, 40.06], [-1.19, 0.59, 40.05], [-9.63, -1.34, 60.46], [-9.63, 2.48, 60.45], [-7.92, -1.21, 59.45], [-1.06, 2.35, 59.44], [-0.74, 4.13, 58.56], [-8.24, 0.57, 58.56], [-9.63, -1.45, 57.73], [-9.63, 2.59, 57.73], [-9.63, 0.57, 56.83], [-9.63, -2.99, 56.85], [-7.67, 0.56, 55.89], [-1.31, 4.14, 55.89], [-9.62, 1.97, 55.15], [-9.63, -0.82, 55.15], [-1.06, 2.35, 54.15], [-7.91, -1.21, 54.16], [-7.56, 0.56, 53.22], [-1.42, 4.14, 53.22], [-9.62, 2.1, 52.48], [-9.64, -0.96, 52.48], [-9.63, -2.99, 51.52], [-9.63, 0.57, 51.58], [-0.8, 4.12, 50.59], [-8.17, 0.58, 50.59], [-9.62, -1.59, 49.86], [-9.63, 2.74, 49.86], [-7.91, -1.21, 48.86], [-1.06, 2.35, 48.87], [-0.71, 4.12, 47.93], [-8.27, 0.58, 47.93], [-9.62, -1.46, 47.19], [-9.64, 2.6, 47.19], [-9.63, 0.57, 46.23], [-9.63, -2.99, 46.29], [-7.66, 0.57, 45.31], [-1.31, 4.12, 45.31], [-9.63, 1.96, 44.53], [-9.63, -0.82, 44.54], [-1.06, 2.37, 43.57], [-7.91, -1.2, 43.57], [-7.55, 0.58, 42.69], [-1.44, 4.14, 42.69], [-9.63, 2.12, 41.75], [-9.64, -0.95, 41.77], [-9.63, -2.97, 41.0], [-9.63, 0.58, 40.82], [-0.94, 4.15, 40.05], [-8.04, 0.56, 40.06], [-6.2, 2.22, 60.46], [-6.2, -1.08, 60.45], [-4.49, 2.35, 59.45], [-7.92, 2.35, 59.44], [-7.59, 4.13, 58.56], [-4.82, 4.13, 58.56], [-6.21, 2.11, 57.73], [-6.2, -0.97, 57.73], [-6.2, 4.13, 56.83], [-6.2, 0.57, 56.85], [-4.24, 4.12, 55.89], [-8.16, 4.14, 55.89], [-6.2, -1.59, 55.15], [-6.21, 2.74, 55.15], [-7.91, 2.35, 54.15], [-4.49, 2.35, 54.16], [-4.14, 4.12, 53.22], [-8.27, 4.14, 53.22], [-6.2, -1.46, 52.48], [-6.21, 2.6, 52.48], [-6.2, 0.57, 51.52], [-6.2, 4.13, 51.58], [-7.66, 4.12, 50.59], [-4.75, 4.14, 50.59], [-6.2, 1.97, 49.86], [-6.21, -0.82, 49.86], [-4.49, 2.35, 48.86], [-7.91, 2.35, 48.87], [-7.56, 4.12, 47.93], [-4.85, 4.14, 47.93], [-6.2, 2.1, 47.19], [-6.21, -0.96, 47.19], [-6.2, 4.13, 46.23], [-6.2, 0.57, 46.29], [-4.24, 4.13, 45.31], [-8.17, 4.12, 45.31], [-6.2, -1.6, 44.54], [-6.2, 2.74, 44.53], [-7.92, 2.36, 43.57], [-4.49, 2.36, 43.56], [-4.12, 4.14, 42.69], [-8.29, 4.14, 42.69], [-6.21, -1.45, 41.78], [-6.21, 2.6, 41.75], [-6.21, 0.56, 41.01], [-6.21, 4.14, 40.82], [-7.8, 4.16, 40.05], [-4.61, 4.16, 40.05]], "largest_force_eV_per_A": 0.048}, "notes_on_the_results": {"warnings": ["The slab of Zr₃GeO₈ carries a field, by which its levels are put 0.50 eV lower at the interface than in its middle. The values are less sure for that."]}, "run_times": ["structure search with the learned potential PET-MAD and D3 (234 atoms): 612 s on 16 vCPUs (AMD EPYC).", "r²SCAN+rVV10 potentials and edges of a bulk crystal in our DFT code, 2 runs (9 to 12 atoms): 9 to 10 s each on 16 vCPUs (Intel Xeon).", "HSE06 band edges of a bulk crystal in our DFT code, 2 runs (9 to 12 atoms): 13 to 16 s each on 16 vCPUs (AMD EPYC, Intel Xeon).", "r²SCAN+rVV10 relaxation of a slab in our DFT code, 7 runs (90 to 234 atoms): 122 to 4,433 s each on 16 vCPUs (Intel Xeon).", "r²SCAN+rVV10 single point of a slab in our DFT code, 5 runs (90 to 234 atoms): 41 to 927 s each on 16 vCPUs (AMD EPYC, Intel Xeon)."]}